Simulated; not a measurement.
{"formula": "NaCmBr4", "space_group": "P-1", "property": "altermagnetism and spin splitting", "method": {"name": "r²SCAN+rVV10", "program": "dft", "known_error": "Its classing of a given order agreed with a second analysis for all 137 antiferromagnets in our tests, so it is as sure as the calculated order and structure."}, "notes": ["The values leave out spin–orbit coupling.", "The remaining notes are on the crystal's structure and ground state.", "Nearly all the compounds of Cm from which the hull is built are copies of like elements' compounds, so a missing competing phase is likelier than usual.", "The gap of a halide in r²SCAN+rVV10 is typically 25 to 35% too narrow, by our tests.", "With spin–orbit coupling a gap in r²SCAN+rVV10 is usually too narrow, so it needn't be nearer the real one than the gap without.", "r²SCAN+rVV10 can choose the wrong magnetic order, or give one to a crystal that really has none."], "values": {"is_altermagnet": false, "largest_spin_moment_within_a_sphere_μB": 6.73}, "structure": {"cell": {"a": 6.892, "b": 7.115, "c": 7.386, "alpha": 90.06, "beta": 88.37, "gamma": 80.43}, "sites": [["Na", "2i", 0.2224, 0.1823, 0.0505], ["Cm", "2i", 0.2095, 0.6991, 0.4411], ["Br", "2i", 0.0618, 0.5003, 0.7559], ["Br", "2i", 0.0903, -0.0011, 0.7181], ["Br", "2i", 0.4011, 0.7771, 0.1177], ["Br", "2i", 0.4203, 0.2983, 0.3862]], "relaxed_in": "r²SCAN+rVV10", "starting_structure": "a guess, made by putting other elements into another crystal's structure, with its cell estimated from like compounds, by learned potentials and a fit to DFT's volumes"}, "ground_state": {"method": "r²SCAN+rVV10", "program": "dft", "energy_above_hull_meV_per_atom": 23, "magnetic_order": "antiferromagnetic"}, "notes_on_the_results": {"notes": ["In the calculated order, spins are opposed in all of the Cm–Cm pairs at 4.44 Å and in all at 4.61 Å. The real crystal's pattern can be another.", "It isn't an altermagnet, since a translation takes one spin's atoms to the other's, which makes the two spins' bands the same at every k-point. None of the orders that were searched is one."]}}